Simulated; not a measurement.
{"material": "Pnma SrSnO₃(001) on P-4m2 InGaSb₂(100) [zincblende (110)]", "family": "junctions of semiconductors and insulators", "design": {"substrate": "InGaSb2", "film": "SrSnO3", "fit": 1}, "method": "One abrupt interface between two stoichiometric slabs in vacuum, at 0 K, with the film strained to the substrate. Indices are on the axes of each space group's standard setting. Each crystal was relaxed beforehand in r²SCAN+rVV10 in VASP. The learned potential PET-MAD ranked its faces and endings, and with D3 chose the arrangement, and but for magnetic metals and some other magnets set the film's thinning and inner displacements and each slab's far face, which DFT holds as they are. r²SCAN+rVV10 in our DFT code (PAW, 480 eV, dipole correction) relaxed up to 6 Å on each side of the interface, and the same atoms of each slab alone, for up to three pairs of endings. The values are those of the pair with the highest work of separation less the cost of its two cuts, which is the potential's less what the bare slabs gain in DFT. Band edges are those of the unstrained bulk crystals in HSE06, plus any spin–orbit shift from r²SCAN in VASP, lined up by the atoms' potentials in each slab's middle, and followed to the interface along any field there.", "check_against_measurements": {"summary": "The valence offsets were compared with published measurements on 103 pairs, whatever face was measured, and the conduction offsets on 40, many of them derived from measured gaps. They were 0.91 and 0.93 eV off (root mean square). Half of the valence offsets were within 0.38 eV, but 19 missed by over 1 eV, and the worst by 3.9 eV. Sorted afterwards, those with a face that is said to be made neutral by a partly filled plane, or with a warning of a field, did no better than predicting no change, and those with a gap of over 6 eV were about 1.2 eV off. The work and the dipole are unchecked. About a fifth of the library was added after this comparison: most of its magnets, ordered alloys and semimetals, every crystal of over 24 atoms, and those with Pr, Nd or a noble gas.", "properties": {"valence offset": {"bar": "missed, with a mean error in a change of 0.92 eV, against a bar of 0.35 and 1.76 for predicting no change", "least_change_taken_as_resolved": "0.95 eV"}, "conduction offset": {"bar": "missed, with a mean error in a change of 0.70 eV, against a bar of 0.35 and 1.42 for predicting no change", "least_change_taken_as_resolved": "0.95 eV"}}}, "warnings": ["Under this face, InGaSb₂'s ordered cell has planes with unlike shares of In and Ga, where a random alloy's are alike. So its bare levels and the values belong to this ordering and ending, and needn't be the alloy's.", "InGaSb₂ is a small ordered cell, which stands for a crystal whose mixed atoms are usually disordered. Its gap and band edges may differ from a random one's by a few tenths of an eV.", "Nothing tests how far the two crystals would react in time, or whether this interface could be grown. Other faces, endings or oxygen contents can give very different values."], "caution": "Some of these results are doubtful; see the notes after them.", "substrate": {"formula": "InGaSb2", "space_group": "P-4m2", "lattice_lengths_A": [4.445, 4.445, 6.388], "face": "(100)", "cells_in_the_ending": 1, "outer_planes_before_relaxing": "GaSb, InSb at 2.2 Å", "on_the_relaxed_bare_face": "each element's outermost atom lies at a depth of 0.0 Å for Sb, 0.9 Å for Ga and 2.4 Å for In", "hse06_gap_eV": 0.11, "r2scan_rvv10_gap_without_spin_orbit_coupling_eV": 0.06, "spin_orbit_coupling_included": true, "bare_ionisation_energy_eV": 4.59, "bare_electron_affinity_eV": 4.47}, "film": {"formula": "SrSnO3", "space_group": "Pnma", "lattice_lengths_A": [5.719, 8.081, 5.718], "face": "(001)", "cells_in_the_ending": 1, "outer_planes_before_relaxing": "O₂, O at 0.9 Å, Sr₂Sn₂ at 1.2 Å, O at 1.6 Å", "on_the_relaxed_bare_face": "each element's outermost atom lies at a depth of 0.0 Å for O, 0.6 Å for Sr and 1.1 Å for Sn", "note": "The lattice lengths are the unstrained crystal's, and the bare levels the strained film's.", "hse06_gap_eV": 3.57, "r2scan_rvv10_gap_without_spin_orbit_coupling_eV": 2.65, "spin_orbit_coupling_included": true, "bare_ionisation_energy_eV": 7.62, "bare_electron_affinity_eV": 4.05}, "fit": "2 cells of SrSnO₃(001) on 3 of InGaSb₂(100), with [010] along [011], in 85.2 Å² and 200 atoms; the film is strained by −3.2% and −4.8% in the plane and +3.2% along its normal", "values": {"valence_offset_eV": -3.59, "conduction_offset_eV": -0.13, "work_of_separation_J_per_m2": 1.03, "shortest_distance_across_A": 1.89, "interface_dipole_eV": -0.56, "alignment": "a broken gap (type III), with the lower conduction edge in SrSnO₃ and the higher valence edge in InGaSb₂"}, "standard_errors": {"valence_offset_eV": 0.2, "conduction_offset_eV": 0.2, "interface_dipole_eV": 0.2}, "definitions": {"valence_offset_eV": "The film's valence edge less the substrate's.", "conduction_offset_eV": "The film's conduction edge less the substrate's.", "work_of_separation_J_per_m2": "The energy to part the interface into two relaxed slabs, with the film still strained.", "shortest_distance_across_A": "The shortest distance between an atom of the substrate and one of the film.", "interface_dipole_eV": "How far joining raises the film's levels against the substrate's, from where a common vacuum level puts them.", "standard_errors": "Rough allowances for tied endings, a field in a slab, charge in r²SCAN's bands or a semimetal's gap on the k-mesh. They aren't statistical, and leave out the method's own error."}, "search": ["the learned potential PET-MAD, with D3's dispersion, relaxed 64 placings of 4 pairs of endings, and has a work of separation of 1.11 J/m² for this one", "InGaSb₂ ends, before relaxing and in one cell of its face, in GaSb, InSb at 2.2 Å", "SrSnO₃ ends, before relaxing and in one cell of its face, in O₂, O at 0.9 Å, Sr₂Sn₂ at 1.2 Å, O at 1.6 Å", "InGaSb₂'s indices are on its ordered cell's axes, and its (100) is the (110) face of its parent zincblende"], "other_endings": ["in the same DFT with SrSnO₃ ending in O, O at 0.4 Å, O at 1.2 Å, Sr₂Sn₂ at 1.6 Å (the cut goes through a plane of O₂, and leaves it partly filled, with O), which ranks 0.15 J/m² behind: valence offset −2.54 eV, conduction offset +0.92 eV, dipole +0.87 eV and work of separation 1.05 J/m², with a bare ionisation energy of 7.99 eV for SrSnO₃ and O–Ga nearest across (its joined cell's furthest atom, of O, moved 1.02 Å)", "in the same DFT with InGaSb₂ ending in InSb, GaSb at 2.2 Å and SrSnO₃ ending in O, O at 0.4 Å, O at 1.2 Å, Sr₂Sn₂ at 1.6 Å (the cut goes through a plane of O₂, and leaves it partly filled, with O), which ranks 0.27 J/m² behind: valence offset −3.24 eV, conduction offset +0.23 eV, dipole +0.32 eV and work of separation 0.92 J/m², with a bare ionisation energy of 4.44 eV for InGaSb₂, a bare ionisation energy of 7.99 eV for SrSnO₃ and O–Sb nearest across (its joined cell's furthest atom, of O, moved 2.43 Å; less sure, for a rearranged joined cell)"], "bonding": "shortest distance across 1.89 Å (O–Ga, the film's atom first); contacts within 1.17 times their covalent radii and 0.7 Å of both atoms' shortest: O–Ga 4.7 per nm² at 1.89–2.04 Å, O–Sb 1.2 per nm² at 2.05 Å, Sr–Sb 2.3 per nm² at 3.26–3.53 Å", "structure": {"cell_A": [[4.445, 6.388, 0.0], [-8.889, 6.388, 0.0], [0.0, 0.0, 56.0]], "symbols": "In Sb Ga Sb In Sb Ga Sb In Sb Ga Sb In Sb Ga Sb In Sb Ga Sb In Sb Ga Sb In Sb Ga Sb In Sb Ga Sb In Sb Ga Sb In Sb Ga Sb In Sb Ga Sb In Sb Ga Sb In Sb Ga Sb In Sb Ga Sb In Sb Ga Sb O O O Sr Sn Sn Sr O O O O O O Sr Sn Sn Sr O O O O O O Sr Sn Sn Sr O O O O O O Sr Sn Sn Sr O O O O O O Sr Sn Sn Sr O O O O O O Sr Sn Sn Sr O O O O O O Sr Sn Sn Sr O O O O O O Sr Sn Sn Sr O O O O O O Sr Sn Sn Sr O O O O O O Sr Sn Sn Sr O O O O O O Sr Sn Sn Sr O O O O O O Sr Sn Sn Sr O O O O O O Sr Sn Sn Sr O O O O O O Sr Sn Sn Sr O O O", "substrate_atoms": 60, "positions_from_the_learned_potential_A": [[-4.45, 5.94, 7.81], [-2.23, 10.85, 7.06], [-2.22, 9.63, 9.44], [-4.44, 8.14, 9.5], [-4.44, 6.39, 11.72], [-2.22, 11.07, 11.72], [-2.22, 9.58, 13.94], [-4.44, 8.1, 13.94], [-4.44, 6.39, 16.17], [-2.22, 11.07, 16.17], [-2.22, 9.58, 18.39], [-4.44, 8.1, 18.39], [-4.44, 6.39, 20.61], [-2.22, 11.07, 20.61], [-2.22, 9.53, 22.78], [-4.44, 8.08, 22.84], [-4.44, 6.4, 25.07], [-2.2, 11.08, 24.93], [-2.46, 9.6, 27.06], [-4.47, 7.95, 27.36], [-4.45, 12.33, 7.81], [2.22, 4.46, 7.06], [2.23, 3.25, 9.44], [0.0, 1.75, 9.5], [0.0, 0.0, 11.72], [2.22, 4.68, 11.72], [2.22, 3.19, 13.94], [0.0, 1.71, 13.94], [0.0, 0.0, 16.17], [2.22, 4.68, 16.17], [2.22, 3.19, 18.39], [0.0, 1.71, 18.39], [0.0, 0.0, 20.61], [2.22, 4.68, 20.61], [-6.62, 9.62, 22.82], [0.02, 1.8, 22.79], [-8.75, 6.44, 24.93], [2.3, 4.87, 24.94], [-6.29, 9.84, 27.1], [0.35, 1.92, 27.0], [-0.01, 5.94, 7.81], [-2.23, 4.46, 7.06], [-2.22, 3.25, 9.44], [0.0, 8.14, 9.5], [-0.0, 6.39, 11.72], [-2.22, 4.68, 11.72], [-2.22, 3.19, 13.94], [-0.0, 8.1, 13.94], [-0.0, 6.39, 16.17], [-2.22, 4.68, 16.17], [-2.22, 3.19, 18.39], [-0.0, 8.1, 18.39], [-0.0, 6.39, 20.61], [-2.22, 4.68, 20.61], [-2.27, 3.19, 22.84], [-0.02, 8.03, 22.89], [-0.13, 6.23, 25.08], [-2.33, 4.54, 25.14], [-2.18, 2.83, 27.25], [-0.3, 8.06, 27.21], [-6.35, 6.19, 48.94], [-4.01, 9.54, 48.93], [-3.59, 6.74, 48.51], [-3.83, 11.67, 47.89], [-2.84, 8.49, 47.78], [-4.98, 5.42, 47.79], [-6.06, 8.49, 48.35], [3.08, 6.73, 47.67], [0.98, 1.45, 46.66], [2.84, 4.11, 46.66], [-5.69, 6.14, 46.06], [-3.72, 8.95, 46.04], [-3.81, 11.69, 45.4], [0.71, 3.65, 44.83], [-4.96, 10.11, 44.93], [-7.17, 6.93, 44.94], [-1.68, 10.16, 44.92], [-6.1, 8.55, 44.45], [0.32, 1.17, 43.59], [2.87, 4.86, 43.6], [-6.35, 5.96, 43.3], [-3.79, 9.65, 43.28], [-3.88, 6.95, 42.42], [-3.91, 11.77, 41.96], [-2.73, 8.52, 41.97], [-4.95, 5.32, 41.97], [-5.99, 8.46, 41.97], [2.87, 6.89, 41.51], [0.9, 1.49, 40.64], [2.78, 4.19, 40.65], [-5.77, 6.28, 40.35], [-3.88, 8.98, 40.33], [-3.8, 11.69, 39.47], [0.68, 3.67, 39.01], [-4.95, 10.12, 39.02], [-7.17, 6.92, 39.02], [-1.69, 10.17, 39.02], [-6.1, 8.55, 38.56], [0.32, 1.17, 37.69], [2.87, 4.86, 37.7], [-6.35, 5.96, 37.4], [-3.79, 9.65, 37.39], [-3.88, 6.95, 36.53], [-3.91, 11.77, 36.06], [-2.73, 8.52, 36.07], [-4.95, 5.32, 36.07], [-5.99, 8.46, 36.08], [2.87, 6.89, 35.61], [0.9, 1.49, 34.74], [2.78, 4.19, 34.75], [-5.77, 6.25, 34.39], [-3.85, 8.97, 34.39], [-3.8, 11.68, 33.53], [0.65, 3.66, 33.14], [-4.93, 10.1, 33.12], [-7.17, 6.91, 33.09], [-1.66, 10.19, 33.17], [-6.11, 8.55, 32.65], [0.36, 1.13, 31.68], [2.91, 4.86, 31.79], [-6.33, 5.97, 31.35], [-3.82, 9.64, 31.38], [-3.72, 6.89, 30.61], [-3.97, 11.78, 30.04], [-2.68, 8.5, 30.11], [-4.9, 5.27, 30.05], [-6.14, 8.45, 30.26], [2.59, 6.98, 29.64], [0.74, 1.29, 28.89], [2.8, 4.21, 28.84], [-1.91, 2.99, 48.94], [0.44, 6.34, 48.93], [0.85, 3.54, 48.51], [0.62, 8.47, 47.89], [1.61, 5.3, 47.78], [-0.54, 2.23, 47.79], [-1.62, 5.29, 48.35], [-1.36, 9.93, 47.67], [-3.46, 4.65, 46.66], [-1.61, 7.3, 46.66], [-1.24, 2.94, 46.06], [0.73, 5.76, 46.04], [0.63, 8.5, 45.4], [-3.73, 6.84, 44.83], [-0.51, 6.91, 44.93], [-2.73, 3.73, 44.94], [2.77, 6.97, 44.92], [-1.66, 5.35, 44.45], [-4.13, 4.37, 43.59], [-1.57, 8.06, 43.6], [-1.91, 2.77, 43.3], [0.65, 6.46, 43.28], [0.57, 3.75, 42.42], [0.53, 8.57, 41.96], [1.72, 5.32, 41.97], [-0.51, 2.13, 41.97], [-1.54, 5.27, 41.97], [-1.58, 10.09, 41.51], [-3.55, 4.69, 40.64], [-1.66, 7.38, 40.65], [-1.33, 3.09, 40.35], [0.56, 5.78, 40.33], [0.64, 8.49, 39.47], [-3.76, 6.87, 39.01], [-0.51, 6.92, 39.02], [-2.73, 3.73, 39.02], [2.75, 6.98, 39.02], [-1.65, 5.35, 38.56], [-4.13, 4.37, 37.69], [-1.57, 8.06, 37.7], [-1.91, 2.77, 37.4], [0.65, 6.46, 37.39], [0.57, 3.75, 36.53], [0.53, 8.57, 36.06], [1.72, 5.32, 36.07], [-0.51, 2.13, 36.07], [-1.54, 5.27, 36.08], [-1.58, 10.09, 35.61], [-3.55, 4.69, 34.74], [-1.66, 7.38, 34.75], [-1.32, 3.12, 34.49], [0.58, 5.77, 34.4], [0.65, 8.48, 33.54], [-3.77, 6.86, 33.13], [-0.52, 6.93, 33.15], [-2.72, 3.74, 33.18], [2.8, 6.96, 33.19], [-1.7, 5.39, 32.68], [-4.09, 4.33, 31.75], [-1.51, 8.16, 31.75], [-1.77, 2.7, 31.73], [0.58, 6.36, 31.47], [0.51, 3.78, 30.5], [0.65, 8.57, 30.41], [1.77, 5.29, 30.23], [-0.63, 2.14, 30.18], [-1.59, 5.37, 30.28], [-2.48, 10.14, 28.92], [-1.9, 3.33, 29.02], [-1.12, 7.46, 29.03]], "relaxed_positions_A": [[-4.45, 5.94, 7.81], [-2.23, 10.85, 7.06], [-2.22, 9.63, 9.44], [-4.44, 8.14, 9.5], [-4.44, 6.39, 11.72], [-2.22, 11.07, 11.72], [-2.22, 9.58, 13.94], [-4.44, 8.1, 13.94], [-4.44, 6.39, 16.17], [-2.22, 11.07, 16.17], [-2.22, 9.58, 18.39], [-4.44, 8.1, 18.39], [-4.44, 6.39, 20.61], [-2.22, 11.07, 20.61], [-2.16, 9.62, 22.87], [-4.33, 8.03, 22.86], [-4.48, 6.31, 25.09], [-2.03, 10.75, 25.27], [-1.91, 8.8, 27.62], [-4.44, 7.97, 27.37], [-4.45, 12.33, 7.81], [2.22, 4.46, 7.06], [2.23, 3.25, 9.44], [0.0, 1.75, 9.5], [0.0, 0.0, 11.72], [2.22, 4.68, 11.72], [2.22, 3.19, 13.94], [0.0, 1.71, 13.94], [0.0, 0.0, 16.17], [2.22, 4.68, 16.17], [2.22, 3.19, 18.39], [0.0, 1.71, 18.39], [0.0, 0.0, 20.61], [2.22, 4.68, 20.61], [-6.51, 9.53, 22.77], [0.13, 1.72, 22.87], [-8.48, 6.27, 25.0], [2.46, 4.83, 24.8], [-6.18, 9.91, 27.05], [0.51, 1.96, 26.95], [-0.01, 5.94, 7.81], [-2.23, 4.46, 7.06], [-2.22, 3.25, 9.44], [0.0, 8.14, 9.5], [0.0, 6.39, 11.72], [-2.22, 4.68, 11.72], [-2.22, 3.19, 13.94], [0.0, 8.1, 13.94], [0.0, 6.39, 16.17], [-2.22, 4.68, 16.17], [-2.22, 3.19, 18.39], [0.0, 8.1, 18.39], [0.0, 6.39, 20.61], [-2.22, 4.68, 20.61], [-2.15, 3.17, 22.84], [0.04, 8.11, 22.79], [0.05, 6.21, 24.81], [-2.21, 4.6, 25.09], [-2.02, 2.81, 27.09], [0.44, 7.43, 27.25], [-6.52, 6.31, 48.92], [-4.17, 9.66, 48.92], [-3.76, 6.86, 48.5], [-3.99, 11.79, 47.88], [-3.0, 8.62, 47.76], [-5.15, 5.55, 47.77], [-6.23, 8.61, 48.33], [2.91, 6.86, 47.66], [0.82, 1.58, 46.64], [2.67, 4.23, 46.65], [-5.85, 6.26, 46.04], [-3.88, 9.08, 46.03], [-3.98, 11.82, 45.38], [0.55, 3.77, 44.81], [-5.12, 10.24, 44.92], [-7.34, 7.05, 44.92], [-1.84, 10.29, 44.9], [-6.27, 8.67, 44.43], [0.15, 1.3, 43.57], [2.71, 4.99, 43.58], [-6.52, 6.09, 43.28], [-3.96, 9.78, 43.27], [-4.04, 7.07, 42.41], [-4.08, 11.89, 41.95], [-2.89, 8.64, 41.95], [-5.12, 5.45, 41.95], [-6.15, 8.59, 41.96], [2.7, 7.02, 41.49], [0.73, 1.62, 40.62], [2.62, 4.31, 40.64], [-5.93, 6.41, 40.33], [-4.05, 9.1, 40.32], [-3.97, 11.81, 39.46], [0.52, 3.8, 39.0], [-5.11, 10.24, 39.0], [-7.34, 7.05, 39.0], [-1.86, 10.3, 39.01], [-6.26, 8.67, 38.55], [0.15, 1.3, 37.67], [2.71, 4.99, 37.69], [-6.52, 6.09, 37.38], [-3.96, 9.78, 37.37], [-4.04, 7.07, 36.51], [-4.08, 11.89, 36.05], [-2.89, 8.64, 36.05], [-5.12, 5.45, 36.05], [-6.15, 8.59, 36.06], [2.7, 7.02, 35.6], [0.73, 1.62, 34.72], [2.62, 4.31, 34.74], [-5.97, 6.37, 34.43], [-4.03, 9.16, 34.43], [-4.05, 11.88, 33.55], [0.49, 3.8, 33.05], [-5.12, 10.26, 33.1], [-7.34, 7.04, 33.08], [-1.85, 10.37, 33.15], [-6.18, 8.62, 32.72], [0.26, 1.42, 31.73], [2.62, 4.87, 31.72], [-6.58, 6.0, 31.4], [-3.94, 9.91, 31.46], [-4.19, 7.17, 30.84], [-4.08, 11.86, 29.88], [-2.92, 8.59, 30.34], [-5.08, 5.45, 30.08], [-6.29, 8.65, 30.3], [2.73, 7.0, 29.8], [0.73, 1.42, 28.91], [2.75, 4.3, 28.8], [-2.07, 3.12, 48.92], [0.27, 6.47, 48.92], [0.69, 3.67, 48.5], [0.45, 8.6, 47.88], [1.44, 5.43, 47.76], [-0.7, 2.35, 47.77], [-1.78, 5.42, 48.33], [-1.53, 10.05, 47.66], [-3.63, 4.77, 46.64], [-1.77, 7.43, 46.65], [-1.41, 3.07, 46.04], [0.56, 5.88, 46.03], [0.46, 8.62, 45.38], [-3.9, 6.97, 44.81], [-0.68, 7.04, 44.92], [-2.89, 3.86, 44.92], [2.6, 7.09, 44.9], [-1.83, 5.48, 44.43], [-4.29, 4.49, 43.57], [-1.74, 8.18, 43.58], [-2.07, 2.9, 43.28], [0.48, 6.59, 43.27], [0.4, 3.88, 42.41], [0.37, 8.7, 41.95], [1.55, 5.45, 41.95], [-0.67, 2.26, 41.95], [-1.71, 5.4, 41.96], [-1.74, 10.22, 41.49], [-3.71, 4.81, 40.62], [-1.83, 7.51, 40.64], [-1.49, 3.22, 40.33], [0.4, 5.91, 40.32], [0.48, 8.62, 39.46], [-3.93, 6.99, 39.0], [-0.67, 7.05, 39.0], [-2.89, 3.85, 39.0], [2.59, 7.1, 39.01], [-1.82, 5.48, 38.55], [-4.29, 4.49, 37.67], [-1.74, 8.18, 37.69], [-2.07, 2.9, 37.38], [0.48, 6.59, 37.37], [0.4, 3.88, 36.51], [0.37, 8.7, 36.05], [1.55, 5.45, 36.05], [-0.67, 2.26, 36.05], [-1.71, 5.4, 36.06], [-1.74, 10.22, 35.6], [-3.71, 4.81, 34.72], [-1.83, 7.51, 34.74], [-1.48, 3.28, 34.48], [0.39, 5.88, 34.41], [0.54, 8.57, 33.59], [-3.92, 6.99, 33.23], [-0.65, 7.04, 33.12], [-2.88, 3.84, 33.14], [2.63, 7.06, 33.06], [-1.85, 5.5, 32.65], [-4.27, 4.42, 31.74], [-1.72, 8.3, 31.93], [-1.98, 2.83, 31.63], [0.44, 6.55, 31.43], [0.33, 3.94, 30.44], [0.42, 8.69, 30.25], [1.55, 5.46, 30.02], [-0.73, 2.28, 30.12], [-1.78, 5.4, 30.2], [-2.34, 10.08, 29.1], [-2.0, 3.35, 28.9], [-1.69, 7.53, 29.21]], "largest_force_eV_per_A": 0.073}, "notes_on_the_results": {"warnings": ["r²SCAN inverts InGaSb₂'s bands, at least with spin–orbit coupling, so its shifts are those of its p and s levels at Γ, which were told apart once beforehand. Its edges are less sure for that.", "In r²SCAN's narrower gaps the two crystals' bands overlap, so charge that passes between them may make the offsets too small.", "The joined cell has rearranged, moving an atom of O in SrSnO₃ by 2.3 Å, and another search could end elsewhere.", "The crystals have begun to react or mix, and the values include that. These atoms have lost at least half of their shortest bonds to their own crystal, and are bonded to the other: 1 O of SrSnO₃ (from Sn to Ga)."]}, "run_times": ["structure search with the learned potential PET-MAD and D3 (200 atoms): 625 s on 16 vCPUs (AMD EPYC).", "r²SCAN+rVV10 potentials and edges of a bulk crystal in our DFT code, 2 runs (4 to 20 atoms): 4 to 15 s each on 16 vCPUs (AMD EPYC).", "HSE06 band edges of a bulk crystal in our DFT code (4 atoms): 6 s on 16 vCPUs (AMD EPYC).", "HSE06 band edges of a bulk crystal in our DFT code (20 atoms): 12 s on 60 vCPUs (AMD EPYC).", "r²SCAN+rVV10 relaxation of a slab in our DFT code, 7 runs (60 to 200 atoms): 61 to 2,945 s each on 16 vCPUs (Intel Xeon).", "r²SCAN+rVV10 single point of a slab in our DFT code, 7 runs (60 to 200 atoms): 45 to 682 s each on 16 vCPUs (AMD EPYC, Intel Xeon)."]}